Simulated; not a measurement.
{"material": "P2₁/c SrBiO₃(010) on Fd-3m ZnRh₂O₄(110)", "family": "junctions of semiconductors and insulators", "design": {"substrate": "ZnRh2O4", "film": "SrBiO3", "fit": 1}, "method": "One abrupt interface between two stoichiometric slabs in vacuum, at 0 K, with the film strained to the substrate. Indices are on the axes of each space group's standard setting. Each crystal was relaxed beforehand in r²SCAN+rVV10 in VASP. The learned potential PET-MAD ranked its faces and endings, and with D3 chose the arrangement, and but for magnetic metals and some other magnets set the film's thinning and inner displacements and each slab's far face, which DFT holds as they are. r²SCAN+rVV10 in our DFT code (PAW, 480 eV, dipole correction) relaxed up to 6 Å on each side of the interface, and the same atoms of each slab alone, for up to three pairs of endings. The values are those of the pair with the highest work of separation less the cost of its two cuts, which is the potential's less what the bare slabs gain in DFT. Band edges are those of the unstrained bulk crystals in HSE06, plus any spin–orbit shift from r²SCAN in VASP, lined up by the atoms' potentials in each slab's middle, and followed to the interface along any field there.", "check_against_measurements": {"summary": "The valence offsets were compared with published measurements on 103 pairs, whatever face was measured, and the conduction offsets on 40, many of them derived from measured gaps. They were 0.91 and 0.93 eV off (root mean square). Half of the valence offsets were within 0.38 eV, but 19 missed by over 1 eV, and the worst by 3.9 eV. Sorted afterwards, those with a face that is said to be made neutral by a partly filled plane, or with a warning of a field, did no better than predicting no change, and those with a gap of over 6 eV were about 1.2 eV off. The work and the dipole are unchecked. About a fifth of the library was added after this comparison: most of its magnets, ordered alloys and semimetals, every crystal of over 24 atoms, and those with Pr, Nd or a noble gas.", "properties": {"valence offset": {"bar": "missed, with a mean error in a change of 0.92 eV, against a bar of 0.35 and 1.76 for predicting no change", "least_change_taken_as_resolved": "0.95 eV"}, "conduction offset": {"bar": "missed, with a mean error in a change of 0.70 eV, against a bar of 0.35 and 1.42 for predicting no change", "least_change_taken_as_resolved": "0.95 eV"}}}, "known_limit": "Our DFT code often warns that a k-mesh, which is shifted off Γ, lacks the crystal's symmetry. For 107 bulk crystals with that warning, the HSE06 gaps were within 0.1 eV of VASP's. Its effect on the slabs is untested.", "warnings": ["Spin–orbit coupling may close or invert SrBiO₃'s gap, which these edges don't allow for, so they may be out by a few tenths of an eV.", "Nothing tests how far the two crystals would react in time, or whether this interface could be grown. Other faces, endings or oxygen contents can give very different values."], "caution": "Some of these results are doubtful; see the notes after them.", "substrate": {"formula": "ZnRh2O4", "space_group": "Fd-3m", "lattice_lengths_A": [8.506, 8.506, 8.506], "face": "(110)", "cells_in_the_ending": 1, "outer_planes_before_relaxing": "RhO₂, Zn₂Rh₂O₄ at 1.6 Å (the cut goes through a plane of Rh₂O₄, and leaves it partly filled, with RhO₂)", "on_the_relaxed_bare_face": "each element's outermost atom lies at a depth of 0.0 Å for O, 0.2 Å for Rh and 1.5 Å for Zn", "hse06_gap_eV": 2.93, "r2scan_rvv10_gap_without_spin_orbit_coupling_eV": 1.38, "spin_orbit_coupling_included": true, "bare_ionisation_energy_eV": 6.93, "bare_electron_affinity_eV": 4.0}, "film": {"formula": "SrBiO3", "space_group": "P2_1/c", "lattice_lengths_A": [5.937, 6.121, 10.35], "face": "(010)", "cells_in_the_ending": 1, "outer_planes_before_relaxing": "O₂, SrO at 1.0 Å, Bi₂O at 1.4 Å, Sr at 1.6 Å", "on_the_relaxed_bare_face": "each element's outermost atom lies at a depth of 0.0 Å for O, 0.7 Å for Sr and 0.7 Å for Bi", "note": "The lattice lengths are the unstrained crystal's, and the bare levels the strained film's.", "hse06_gap_eV": 1.09, "r2scan_rvv10_gap_without_spin_orbit_coupling_eV": 0.68, "spin_orbit_coupling_included": true, "bare_ionisation_energy_eV": 5.2, "bare_electron_affinity_eV": 4.11}, "fit": "1 cell of SrBiO₃(010) on 1 of ZnRh₂O₄(110), with [100] along [1-10], in 51.2 Å² and 192 atoms; the film is strained by +1.3% and +0.3% in the plane and −0.7% along its normal", "values": {"valence_offset_eV": 0.35, "conduction_offset_eV": -1.49, "work_of_separation_J_per_m2": 2.39, "shortest_distance_across_A": 1.94, "interface_dipole_eV": -1.38, "alignment": "straddling (type I), with the lower conduction edge in SrBiO₃ and the higher valence edge in SrBiO₃"}, "standard_errors": {"work_of_separation_J_per_m2": 0.02, "valence_offset_eV": 0.05, "conduction_offset_eV": 0.05, "interface_dipole_eV": 0.35}, "definitions": {"valence_offset_eV": "The film's valence edge less the substrate's.", "conduction_offset_eV": "The film's conduction edge less the substrate's.", "work_of_separation_J_per_m2": "The energy to part the interface into two relaxed slabs, with the film still strained.", "shortest_distance_across_A": "The shortest distance between an atom of the substrate and one of the film.", "interface_dipole_eV": "How far joining raises the film's levels against the substrate's, from where a common vacuum level puts them.", "standard_errors": "Rough allowances for tied endings, a field in a slab, charge in r²SCAN's bands or a semimetal's gap on the k-mesh. They aren't statistical, and leave out the method's own error."}, "search": ["the learned potential PET-MAD, with D3's dispersion, relaxed 128 placings of 6 pairs of endings, and has a work of separation of 2.53 J/m² for this one", "ZnRh₂O₄ ends, before relaxing and in one cell of its face, in RhO₂, Zn₂Rh₂O₄ at 1.6 Å (the cut goes through a plane of Rh₂O₄, and leaves it partly filled, with RhO₂)", "SrBiO₃ ends, before relaxing and in one cell of its face, in O₂, SrO at 1.0 Å, Bi₂O at 1.4 Å, Sr at 1.6 Å"], "other_endings": ["in the same DFT with ZnRh₂O₄ ending in RhO₂, Zn₂Rh₂O₄ at 1.5 Å, Rh₂O₄ at 3.0 Å (the cut goes through a plane of Rh₂O₄, and leaves it partly filled, with RhO₂) and SrBiO₃ ending in O, O at 0.6 Å, SrO at 1.6 Å, Bi₂O at 2.0 Å (the cut goes through a plane of O₂, and leaves it partly filled, with O), which ranks 0.02 J/m² behind: valence offset +0.25 eV, conduction offset −1.59 eV, dipole −0.67 eV and work of separation 2.35 J/m², with a bare ionisation energy of 6.22 eV for ZnRh₂O₄, a bare ionisation energy of 5.30 eV for SrBiO₃ and O–Zn nearest across (its joined cell's furthest atom, of Sr, moved 0.46 Å; less sure, for a field in a slab, next to no gap in the joined cell and states deep in a bare slab's gap)", "in the same DFT with ZnRh₂O₄ ending in RhO₂, Zn₂Rh₂O₄ at 1.5 Å, Rh₂O₄ at 3.0 Å (the cut goes through a plane of Rh₂O₄, and leaves it partly filled, with RhO₂), which ranks 0.32 J/m² behind: valence offset +0.73 eV, conduction offset −1.12 eV, dipole −0.29 eV and work of separation 2.04 J/m², with a bare ionisation energy of 6.22 eV for ZnRh₂O₄ and O–Zn nearest across (its joined cell's furthest atom, of O, moved 0.97 Å; less sure, for a field in a slab, next to no gap in the joined cell and states deep in a bare slab's gap)", "another pair of endings ties with the first, in this ranking or in the potential's alone, so its values could have come first"], "bonding": "shortest distance across 1.94 Å (O–Rh, the film's atom first); contacts within 1.17 times their covalent radii and 0.7 Å of both atoms' shortest: O–Rh 7.8 per nm² at 1.94–2.17 Å, O–Zn 2.0 per nm² at 1.96 Å, Bi–O 2.0 per nm² at 2.32 Å, Sr–O 3.9 per nm² at 2.60–2.70 Å", "structure": {"cell_A": [[6.014, 0.0, 0.0], [0.0, 8.506, 0.0], [0.0, 0.0, 61.44]], "symbols": "O Rh O Zn Zn Rh Rh O O O O O O Rh Rh O O Zn Zn Rh Rh O O O O O O Rh Rh O O Zn Zn Rh Rh O O O O O O Rh Rh O O Zn Zn Rh Rh O O O O O O Rh Rh O O Zn Zn Rh Rh O O O O O O Rh Rh O O Zn Zn Rh Rh O O O O O O Rh Rh O O Zn Zn Rh Rh O O O O O O Rh Rh O O Zn Zn Rh Rh O O O O O Rh O O O Sr O Bi Bi O Sr O O O O Sr O Bi Bi O Sr O O O O Sr O Bi Bi O Sr O O O O Sr O Bi Bi O Sr O O O O Sr O Bi Bi O Sr O O O O Sr O Bi Bi O Sr O O O O Sr O Bi Bi O Sr O O O O Sr O Bi Bi O Sr O O", "substrate_atoms": 112, "positions_from_the_learned_potential_A": [[6.0, 5.27, 6.75], [6.01, 3.44, 6.91], [0.0, 1.3, 7.04], [0.0, 6.48, 8.21], [3.01, 4.08, 8.63], [4.5, 1.04, 8.31], [1.52, 1.05, 8.31], [1.39, 3.12, 8.3], [1.59, 7.6, 8.4], [4.62, 3.11, 8.3], [4.43, 7.6, 8.4], [6.01, 1.18, 9.73], [3.01, 0.96, 9.72], [3.01, 7.45, 9.78], [0.0, 3.19, 9.83], [6.01, 5.23, 9.95], [3.01, 5.42, 9.95], [3.01, 2.09, 11.34], [6.01, 8.48, 11.32], [1.5, 5.32, 11.33], [4.52, 5.33, 11.33], [4.39, 7.36, 11.33], [4.63, 3.27, 11.32], [1.62, 7.36, 11.33], [1.39, 3.27, 11.31], [3.01, 5.4, 12.71], [0.0, 5.23, 12.71], [0.0, 3.19, 12.83], [3.01, 7.44, 12.83], [3.01, 0.98, 12.94], [0.0, 1.15, 12.94], [0.0, 6.38, 14.33], [3.01, 4.25, 14.33], [4.51, 1.06, 14.33], [1.5, 1.06, 14.33], [1.39, 3.11, 14.33], [1.62, 7.52, 14.33], [4.63, 3.11, 14.33], [4.39, 7.52, 14.33], [0.0, 1.15, 15.72], [3.01, 0.98, 15.72], [3.01, 7.44, 15.83], [0.0, 3.19, 15.83], [0.0, 5.23, 15.95], [3.01, 5.4, 15.95], [3.01, 2.13, 17.34], [0.0, 0.0, 17.34], [1.5, 5.32, 17.34], [4.51, 5.32, 17.34], [4.39, 7.36, 17.34], [4.63, 3.27, 17.34], [1.62, 7.36, 17.34], [1.39, 3.27, 17.34], [3.01, 5.4, 18.72], [0.0, 5.23, 18.72], [0.0, 3.19, 18.84], [3.01, 7.44, 18.84], [3.01, 0.98, 18.96], [0.0, 1.15, 18.96], [0.0, 6.38, 20.34], [3.01, 4.25, 20.34], [4.51, 1.06, 20.34], [1.5, 1.06, 20.34], [1.39, 3.11, 20.34], [1.62, 7.52, 20.34], [4.63, 3.11, 20.34], [4.39, 7.52, 20.34], [0.0, 1.15, 21.73], [3.01, 0.98, 21.73], [3.01, 7.44, 21.85], [0.0, 3.19, 21.85], [0.0, 5.23, 21.96], [3.01, 5.4, 21.96], [3.01, 2.13, 23.35], [0.0, 0.0, 23.35], [1.5, 5.32, 23.35], [4.51, 5.32, 23.35], [4.39, 7.36, 23.35], [4.63, 3.27, 23.35], [1.62, 7.36, 23.35], [1.39, 3.27, 23.35], [3.01, 5.4, 24.74], [0.0, 5.23, 24.74], [0.0, 3.19, 24.86], [3.01, 7.44, 24.86], [3.01, 0.98, 24.97], [0.0, 1.15, 24.97], [6.01, 6.38, 26.37], [3.0, 4.23, 26.36], [4.51, 1.06, 26.36], [1.48, 1.06, 26.36], [1.37, 3.09, 26.37], [1.61, 7.52, 26.3], [4.62, 3.1, 26.35], [4.42, 7.54, 26.33], [5.98, 1.15, 27.79], [3.0, 0.97, 27.69], [2.98, 7.43, 27.79], [5.96, 3.19, 27.92], [5.87, 5.22, 27.93], [2.93, 5.4, 27.92], [2.98, 2.29, 29.17], [5.89, 8.49, 29.48], [1.35, 5.33, 29.3], [4.4, 5.38, 29.37], [4.24, 7.41, 29.4], [4.53, 3.38, 29.27], [1.46, 7.35, 29.03], [1.33, 3.3, 29.41], [2.77, 5.63, 30.63], [2.59, 7.75, 30.65], [3.03, 1.21, 30.79], [3.61, 4.95, 54.69], [3.43, 1.0, 54.6], [4.42, 7.19, 54.01], [1.06, 2.84, 54.01], [1.65, 0.88, 53.64], [1.72, 5.02, 53.95], [1.94, 7.29, 53.58], [4.62, 2.98, 53.68], [5.76, 0.5, 52.84], [5.51, 5.63, 52.42], [2.37, 1.18, 51.75], [2.49, 4.76, 51.93], [1.28, 7.13, 51.09], [4.9, 3.06, 51.08], [4.36, 5.1, 50.81], [4.36, 0.83, 50.76], [3.74, 7.11, 50.51], [1.36, 3.02, 50.49], [0.11, 5.48, 49.63], [0.27, 0.34, 49.51], [3.27, 4.59, 49.03], [3.12, 1.23, 48.91], [4.45, 7.19, 48.04], [0.77, 2.82, 48.0], [1.38, 0.81, 47.75], [1.38, 5.06, 47.75], [2.0, 7.3, 47.5], [4.33, 2.93, 47.47], [5.66, 0.39, 46.6], [5.51, 5.53, 46.47], [2.5, 1.28, 46.0], [2.65, 4.65, 45.87], [1.32, 7.18, 45.0], [5.0, 3.05, 44.96], [4.39, 5.06, 44.71], [4.39, 0.8, 44.71], [3.78, 7.08, 44.46], [1.44, 2.94, 44.43], [0.11, 5.48, 43.55], [0.27, 0.34, 43.43], [3.27, 4.59, 42.95], [3.12, 1.23, 42.84], [4.45, 7.19, 41.96], [0.77, 2.82, 41.92], [1.38, 0.81, 41.68], [1.38, 5.06, 41.67], [2.0, 7.3, 41.43], [4.33, 2.93, 41.39], [5.66, 0.39, 40.52], [5.51, 5.53, 40.39], [2.5, 1.28, 39.92], [2.65, 4.65, 39.79], [1.32, 7.18, 38.92], [5.0, 3.05, 38.89], [4.39, 5.06, 38.63], [4.39, 0.8, 38.64], [3.78, 7.08, 38.39], [1.44, 2.94, 38.35], [0.11, 5.48, 37.47], [0.27, 0.34, 37.35], [3.27, 4.59, 36.88], [3.12, 1.23, 36.76], [4.44, 7.22, 35.94], [0.77, 2.82, 35.89], [1.41, 0.81, 35.59], [1.34, 5.0, 35.58], [1.98, 7.3, 35.35], [4.35, 2.95, 35.36], [5.71, 0.37, 34.44], [5.38, 5.53, 34.42], [2.61, 1.51, 33.89], [2.31, 4.64, 33.5], [0.99, 6.98, 32.99], [4.95, 3.06, 32.87], [4.2, 5.09, 32.6], [4.33, 0.94, 32.62], [3.4, 7.48, 32.47], [1.24, 2.76, 31.94], [5.93, 5.44, 30.67], [0.69, 0.08, 31.24]], "relaxed_positions_A": [[6.0, 5.27, 6.75], [6.01, 3.44, 6.91], [0.0, 1.3, 7.04], [0.0, 6.48, 8.21], [3.01, 4.08, 8.63], [4.5, 1.04, 8.31], [1.52, 1.05, 8.31], [1.39, 3.12, 8.3], [1.59, 7.6, 8.4], [4.62, 3.11, 8.3], [4.43, 7.6, 8.4], [6.01, 1.18, 9.73], [3.01, 0.96, 9.72], [3.01, 7.45, 9.78], [0.0, 3.19, 9.83], [6.01, 5.23, 9.95], [3.01, 5.42, 9.95], [3.01, 2.09, 11.34], [6.01, 8.48, 11.32], [1.5, 5.32, 11.33], [4.52, 5.33, 11.33], [4.39, 7.36, 11.33], [4.63, 3.27, 11.32], [1.62, 7.36, 11.33], [1.39, 3.27, 11.31], [3.01, 5.4, 12.71], [0.0, 5.23, 12.71], [0.0, 3.19, 12.83], [3.01, 7.44, 12.83], [3.01, 0.98, 12.94], [0.0, 1.15, 12.94], [0.0, 6.38, 14.33], [3.01, 4.25, 14.33], [4.51, 1.06, 14.33], [1.5, 1.06, 14.33], [1.39, 3.11, 14.33], [1.62, 7.52, 14.33], [4.63, 3.11, 14.33], [4.39, 7.52, 14.33], [0.0, 1.15, 15.72], [3.01, 0.98, 15.72], [3.01, 7.44, 15.83], [0.0, 3.19, 15.83], [0.0, 5.23, 15.95], [3.01, 5.4, 15.95], [3.01, 2.13, 17.34], [0.0, 0.0, 17.34], [1.5, 5.32, 17.34], [4.51, 5.32, 17.34], [4.39, 7.36, 17.34], [4.63, 3.27, 17.34], [1.62, 7.36, 17.34], [1.39, 3.27, 17.34], [3.01, 5.4, 18.72], [0.0, 5.23, 18.72], [0.0, 3.19, 18.84], [3.01, 7.44, 18.84], [3.01, 0.98, 18.96], [0.0, 1.15, 18.96], [0.0, 6.38, 20.34], [3.01, 4.25, 20.34], [4.51, 1.06, 20.34], [1.5, 1.06, 20.34], [1.39, 3.11, 20.34], [1.62, 7.52, 20.34], [4.63, 3.11, 20.34], [4.39, 7.52, 20.34], [0.0, 1.15, 21.73], [3.01, 0.98, 21.73], [3.01, 7.44, 21.85], [0.0, 3.19, 21.85], [0.0, 5.23, 21.96], [3.01, 5.4, 21.96], [3.01, 2.13, 23.35], [0.0, 0.0, 23.35], [1.5, 5.32, 23.35], [4.51, 5.32, 23.35], [4.39, 7.36, 23.35], [4.63, 3.27, 23.35], [1.62, 7.36, 23.35], [1.39, 3.27, 23.35], [3.01, 5.4, 24.74], [0.0, 5.23, 24.74], [0.0, 3.19, 24.86], [3.01, 7.44, 24.86], [3.01, 0.98, 24.97], [0.0, 1.15, 24.97], [6.01, 6.38, 26.35], [2.99, 4.24, 26.36], [4.51, 1.07, 26.35], [1.48, 1.06, 26.36], [1.36, 3.1, 26.39], [1.61, 7.52, 26.32], [4.62, 3.11, 26.35], [4.42, 7.54, 26.34], [5.99, 1.15, 27.8], [3.0, 0.97, 27.69], [2.99, 7.44, 27.81], [5.95, 3.2, 27.92], [5.87, 5.23, 27.94], [2.92, 5.41, 27.94], [2.97, 2.27, 29.15], [5.92, 8.52, 29.49], [1.36, 5.36, 29.33], [4.4, 5.39, 29.38], [4.26, 7.43, 29.42], [4.49, 3.43, 29.21], [1.48, 7.37, 29.06], [1.33, 3.35, 29.36], [2.79, 5.63, 30.66], [2.62, 7.79, 30.68], [3.04, 1.24, 30.79], [3.66, 4.98, 54.72], [3.48, 1.03, 54.63], [4.47, 7.22, 54.04], [1.1, 2.87, 54.04], [1.7, 0.91, 53.67], [1.77, 5.05, 53.98], [1.99, 7.31, 53.61], [4.67, 3.01, 53.71], [5.8, 0.52, 52.87], [5.56, 5.65, 52.45], [2.42, 1.21, 51.78], [2.54, 4.79, 51.96], [1.33, 7.16, 51.12], [4.95, 3.09, 51.11], [4.41, 5.12, 50.84], [4.41, 0.85, 50.79], [3.79, 7.13, 50.54], [1.41, 3.05, 50.52], [0.16, 5.51, 49.66], [0.31, 0.36, 49.54], [3.32, 4.62, 49.06], [3.17, 1.25, 48.95], [4.5, 7.22, 48.07], [0.82, 2.85, 48.03], [1.43, 0.83, 47.78], [1.43, 5.09, 47.78], [2.05, 7.33, 47.53], [4.38, 2.95, 47.5], [5.71, 0.42, 46.63], [5.56, 5.56, 46.5], [2.55, 1.3, 46.03], [2.7, 4.68, 45.9], [1.37, 7.2, 45.03], [5.05, 3.08, 45.0], [4.44, 5.09, 44.74], [4.44, 0.83, 44.74], [3.82, 7.1, 44.5], [1.49, 2.96, 44.46], [0.16, 5.51, 43.58], [0.31, 0.36, 43.46], [3.32, 4.62, 42.99], [3.17, 1.25, 42.87], [4.5, 7.22, 41.99], [0.82, 2.85, 41.95], [1.43, 0.83, 41.71], [1.43, 5.09, 41.71], [2.05, 7.33, 41.46], [4.38, 2.95, 41.42], [5.71, 0.42, 40.55], [5.56, 5.56, 40.42], [2.55, 1.3, 39.95], [2.7, 4.68, 39.82], [1.37, 7.2, 38.95], [5.05, 3.08, 38.92], [4.44, 5.09, 38.67], [4.44, 0.83, 38.67], [3.82, 7.1, 38.42], [1.49, 2.96, 38.38], [0.16, 5.51, 37.51], [0.31, 0.36, 37.39], [3.32, 4.62, 36.91], [3.17, 1.25, 36.79], [4.48, 7.25, 35.97], [0.81, 2.85, 35.92], [1.46, 0.84, 35.61], [1.38, 5.03, 35.62], [2.03, 7.32, 35.38], [4.39, 2.97, 35.38], [5.74, 0.38, 34.45], [5.43, 5.57, 34.45], [2.69, 1.53, 33.91], [2.37, 4.66, 33.53], [1.07, 7.0, 33.03], [5.05, 3.09, 32.9], [4.25, 5.13, 32.63], [4.43, 0.96, 32.63], [3.46, 7.52, 32.48], [1.35, 2.79, 32.0], [5.93, 5.51, 30.62], [0.7, 0.11, 31.28]], "largest_force_eV_per_A": 0.014}, "notes_on_the_results": {"warnings": ["The slab of ZnRh₂O₄ carries a field, by which its levels are put 0.26 eV higher at the interface than in its middle. The values are less sure for that.", "Alone, the slab of ZnRh₂O₄ has states deep in its gap, as a face that isn't fully reconstructed does. Its bare levels, the dipole and the work may therefore be far from a real surface's, and so may the line-up where the crystals hardly bond.", "The joined cell has next to no gap in r²SCAN, so the offsets depend on how the states there are filled."]}, "run_times": ["structure search with the learned potential PET-MAD and D3 (192 atoms): 756 s on 16 vCPUs (AMD EPYC).", "r²SCAN+rVV10 potentials and edges of a bulk crystal in our DFT code, 2 runs (14 to 20 atoms): 9 to 10 s each on 16 vCPUs (AMD EPYC).", "HSE06 band edges of a bulk crystal in our DFT code (14 atoms): 31 s on 16 vCPUs (Intel Xeon).", "HSE06 band edges of a bulk crystal in our DFT code (20 atoms): 9 s on 60 vCPUs (AMD EPYC).", "r²SCAN+rVV10 relaxation of a slab in our DFT code, 7 runs (80 to 192 atoms): 83 to 1,654 s each on 16 vCPUs (AMD EPYC, Intel Xeon).", "r²SCAN+rVV10 single point of a slab in our DFT code, 3 runs (192 atoms): 257 to 381 s each on 60 vCPUs (Intel Xeon).", "r²SCAN+rVV10 single point of a slab in our DFT code, 4 runs (80 to 112 atoms): 85 to 196 s each on 16 vCPUs (AMD EPYC, Intel Xeon)."]}